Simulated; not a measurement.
{"series": "Thermal ALD on CoSi₂(110) from CoCp(CO)2", "what_changes": "the co-reactant", "about": "These values are gathered from the members' own records, and the series may have further members that aren't given here. A pair of members is compared in the methods that have both. The methods disagree on it if two put it in opposite orders, each by more than any stated margin, and it's otherwise too close to tell if one is within that margin. Signs are counted likewise. A percentage is null where the mean size is within the margin. Agreement between methods doesn't show that they're right.", "quantities": [{"quantity": "the lowest temperature at which the film grows, limited or not, in K", "methods_and_checks": ["Our own mean-field simulations of thermal ALD on one face of the film, every 25 °C from 50 to 650 °C, with rate constants from plane-wave DFT: rev-vdW-DF2's structures and vibrations, and each functional's single points. Doses are 10 Pa of the precursor for 2 s and 100 Pa of each co-reactant for 10 s. optB88-vdW is close kin to rev-vdW-DF2, and RPBE has no dispersion, which can give a molecule a false barrier to landing. The model has only the film's own surface and buries free carbon only where a quantity says so, so it can miss the decomposition that ends a real window. It assumes that by-products never return, so that an uphill cycle can run, that a dose of Si or B limits itself, and that just one layer of a compound film can react in a cycle, and mixes freely. It also assumes that H and a co-reactant's own species don't crowd the precursor's, though in DFT's layers they do. Many windows rest on that, so a note gives rev-vdW-DF2's value with shared crowding where it differs. Each cycle has its own list of steps, whose choice can change a carbon-bearing precursor's growth hundreds of times, and decide whether there is any. A full layer can jam, since a step's products need their whole size in it, which can give a false lack of growth. Growth can be very sensitive to those sizes: making one residue 7% smaller cut one cycle's a hundredfold, and giving fragments that differ only in H their own sizes, in place of one, moved some onsets by over 200 K, in several functionals alike. Growth counts as the film's where it's near its composition, the precursor doesn't go on depositing with its residues, and no one foreign solid stays favoured, with over one atom a nm² of its foreign elements on the face, through all the doses (in unlimited growth, the precursor's) of the last cycle, or of most of the last ones where they swing. One usually is after some dose, so a real film may be impure. Growth doesn't count as self-limited where a longer dose of the precursor, or of a co-reactant with Al or Zn, was found to raise the deposit steeply, to several layers. All four functionals put every checked deposition from a halide, a carbonyl or RuO4 too far uphill, by about half of its enthalpy's mean size, so a lack of growth, or etching, may be false even where they agree. This model missed our pass mark against published processes (70% of each outcome right, and temperatures within 50 K, better than guessing their median and 75% in order). So did an earlier version, whose cases guided its changes. It ran at its own doses, on flat faces, and is fitted to no case, but wasn't built blind to any. Growth counted, self-limited or not, at any temperature that the paper tried, unless one foreign solid stayed favoured. The figures are rev-vdW-DF2's. Its new cases are too few for a pass. Of 6 processes that grew the metal, it grew it in 3, but all of those are just old cases with one more dose. In 6 that grew an oxide or a nitride, it grew no metal, but nothing else either. For 7 precursors, its temperatures of decomposition were a mean 219 K from the published ones (42% of the absolute temperature; +162 K with its sign), or 120 K (23%; +40 K) if their carbon can become graphite, against 85 K for guessing their median. Many of the published ones are only upper bounds, and one is disputed. On the old cases, which are no test of the changes, it grew the metal in 19 of the 24 that did (RPBE in 4, and rev-vdW-DF2 in 2 if every adsorbate crowds every other), and wrongly in 3 of the 11 that didn't. It was off by 78 K (16%; +58 K) in 18 lowest reported temperatures of growth, against 47 K for guessing, and by 267 K (50%; +255 K) in 8 of decomposition, or 126 K (24%; +37 K) with graphite, against 86 K. Temperatures outside 50 to 650 °C count as those ends, and without graphite 9 of the 15 precursors didn't decompose below 650 °C. Most of the processes that grew the metal burn the ligands of Ru, Rh or Ir, and none confirms the model's growth from a chloride, or of a silicide or an aluminide. The model also missed our pass mark on published processes for Co, Cu, Ni, Pt, W and four nitrides, with no silicide or aluminide among them. They were listed beforehand, but the model was then changed after runs on closely related cycles, and a few weren't calculated. In rev-vdW-DF2 it grew the metal in 13 of 15 that did (7 if every adsorbate crowds every other, and 4 in RPBE), though two of those were only a Cu precursor's own decomposition. The count stayed at 13 until more of nitrogen's steps were added, which made it 14, but that came after these results had been seen, so the gain is no test. It grew the metal in just 2 of 12 more that had been set aside as poorer tests. It grew a conducting nitride in 2 of 10 that did, and only from 450 °C. Of 28 that gave an oxide, another nitride or nothing, it wrongly grew the conductor in 11 (4 with that crowding), and nothing in 14. With O₂ or O₃ as the only co-reactant, all 12 processes of Co, Cu, Ni and W really gave oxides, but it gave the metal in 7. It was off by a mean 122 K (23% of the absolute temperature; +89 K with its sign) in 11 lowest reported temperatures of growth, most of all on the nitrides, against 79 K for guessing their median. In 11 temperatures of decomposition, many only bounds and none on Cu or Ni, it was off by 264 K (51%; +264 K), or 135 K (26%; +84 K) with graphite, against 66 K. Those figures count as 650 °C the 2 that didn't grow below that, and the 7 that didn't decompose (1 with graphite)."], "members": [{"member": "Si2Cl6 and then H2", "note": "None up to 923 K in rev-vdW-DF2, r²SCAN+rVV10, optB88-vdW and RPBE. As the precursor lands, a ligand already lets go of much of its hold on the metal, so its binding includes that, and its first barriers aren't those of the whole molecule. Whether a search finds such a form is partly chance, and can make similar precursors' binding differ by over 2 eV. The precursor's carbon has no sink in the model's main runs, so any that stays shuts the face, and limits the growth by assumption. A lack of deposition by the precursor alone, or a window's upper end, is therefore no sign that it's stable. In the other limit, if its carbon can also become graphite with no barrier, which may be too easy, the precursor alone first goes on depositing at 450 °C in rev-vdW-DF2. Only bare C atoms and chains become graphite, so any other fragments can jam the face, and delay that by over 100 K. At 250 °C in RPBE, where no growth is given, Co starts to deposit within 200 more cycles, though perhaps not as the pure film. A functional was run so long at one temperature at most, so growth may start late at others too."}, {"member": "Si2H6", "note": "None up to 923 K in rev-vdW-DF2, r²SCAN+rVV10, optB88-vdW and RPBE. As the precursor lands, a ligand already lets go of much of its hold on the metal, so its binding includes that, and its first barriers aren't those of the whole molecule. Whether a search finds such a form is partly chance, and can make similar precursors' binding differ by over 2 eV. The precursor's carbon has no sink in the model's main runs, so any that stays shuts the face, and limits the growth by assumption. A lack of deposition by the precursor alone, or a window's upper end, is therefore no sign that it's stable. In the other limit, if its carbon can also become graphite with no barrier, which may be too easy, the precursor alone first goes on depositing at 450 °C in rev-vdW-DF2. Only bare C atoms and chains become graphite, so any other fragments can jam the face, and delay that by over 100 K."}, {"member": "Si3H8", "note": "None up to 923 K in rev-vdW-DF2, r²SCAN+rVV10, optB88-vdW and RPBE. As the precursor lands, a ligand already lets go of much of its hold on the metal, so its binding includes that, and its first barriers aren't those of the whole molecule. Whether a search finds such a form is partly chance, and can make similar precursors' binding differ by over 2 eV. The precursor's carbon has no sink in the model's main runs, so any that stays shuts the face, and limits the growth by assumption. A lack of deposition by the precursor alone, or a window's upper end, is therefore no sign that it's stable. In the other limit, if its carbon can also become graphite with no barrier, which may be too easy, the precursor alone first goes on depositing at 450 °C in rev-vdW-DF2. Only bare C atoms and chains become graphite, so any other fragments can jam the face, and delay that by over 100 K."}, {"member": "SiCl4 and then H2", "note": "None up to 923 K in rev-vdW-DF2, r²SCAN+rVV10, optB88-vdW and RPBE. As the precursor lands, a ligand already lets go of much of its hold on the metal, so its binding includes that, and its first barriers aren't those of the whole molecule. Whether a search finds such a form is partly chance, and can make similar precursors' binding differ by over 2 eV. The precursor's carbon has no sink in the model's main runs, so any that stays shuts the face, and limits the growth by assumption. A lack of deposition by the precursor alone, or a window's upper end, is therefore no sign that it's stable. In the other limit, if its carbon can also become graphite with no barrier, which may be too easy, the precursor alone first goes on depositing at 450 °C in rev-vdW-DF2. Only bare C atoms and chains become graphite, so any other fragments can jam the face, and delay that by over 100 K. At 250 °C in RPBE, where no growth is given, Co starts to deposit within 200 more cycles, though perhaps not as the pure film. A functional was run so long at one temperature at most, so growth may start late at others too."}, {"member": "SiH2Cl2", "note": "None up to 923 K in rev-vdW-DF2, r²SCAN+rVV10 and RPBE. With shared crowding, 923 K. The cycles already deposit from 748 K in rev-vdW-DF2 (solid C), 798 K in r²SCAN+rVV10 (solid C) and 648 K in optB88-vdW (solid C), and only the favouring of that solid keeps this from counting. How much of it would form wasn't calculated. As the precursor lands, a ligand already lets go of much of its hold on the metal, so its binding includes that, and its first barriers aren't those of the whole molecule. Whether a search finds such a form is partly chance, and can make similar precursors' binding differ by over 2 eV. The precursor's carbon has no sink in the model's main runs, so any that stays shuts the face, and limits the growth by assumption. A lack of deposition by the precursor alone, or a window's upper end, is therefore no sign that it's stable. In the other limit, if its carbon can also become graphite with no barrier, which may be too easy, the precursor alone first goes on depositing at 450 °C in rev-vdW-DF2. Only bare C atoms and chains become graphite, so any other fragments can jam the face, and delay that by over 100 K. At 350 to 400 °C in rev-vdW-DF2; 400 and 625 °C in optB88-vdW the cycles don't settle, but swing, and their mean is given. Such swings need the model's uniform layer, and may not be real. Near or below the simulated amounts of SiCl*, DFT's layers rebuild the face or react, so their saturation is unsure, and a real face may go on reacting.", "optB88-vdW": 898.0}, {"member": "SiH2I2", "note": "None up to 923 K in rev-vdW-DF2, r²SCAN+rVV10, optB88-vdW and RPBE. As the precursor lands, a ligand already lets go of much of its hold on the metal, so its binding includes that, and its first barriers aren't those of the whole molecule. Whether a search finds such a form is partly chance, and can make similar precursors' binding differ by over 2 eV. The precursor's carbon has no sink in the model's main runs, so any that stays shuts the face, and limits the growth by assumption. A lack of deposition by the precursor alone, or a window's upper end, is therefore no sign that it's stable. In the other limit, if its carbon can also become graphite with no barrier, which may be too easy, the precursor alone first goes on depositing at 450 °C in rev-vdW-DF2. Only bare C atoms and chains become graphite, so any other fragments can jam the face, and delay that by over 100 K."}, {"member": "SiH3CH3", "note": "None up to 923 K in rev-vdW-DF2, r²SCAN+rVV10, optB88-vdW and RPBE. As the precursor lands, a ligand already lets go of much of its hold on the metal, so its binding includes that, and its first barriers aren't those of the whole molecule. Whether a search finds such a form is partly chance, and can make similar precursors' binding differ by over 2 eV. The precursor's carbon has no sink in the model's main runs, so any that stays shuts the face, and limits the growth by assumption. A lack of deposition by the precursor alone, or a window's upper end, is therefore no sign that it's stable. In the other limit, if its carbon can also become graphite with no barrier, which may be too easy, the precursor alone first goes on depositing at 450 °C in rev-vdW-DF2. Only bare C atoms and chains become graphite, so any other fragments can jam the face, and delay that by over 100 K."}, {"member": "SiH3Cl", "note": "None up to 923 K in rev-vdW-DF2, r²SCAN+rVV10, optB88-vdW and RPBE. As the precursor lands, a ligand already lets go of much of its hold on the metal, so its binding includes that, and its first barriers aren't those of the whole molecule. Whether a search finds such a form is partly chance, and can make similar precursors' binding differ by over 2 eV. The precursor's carbon has no sink in the model's main runs, so any that stays shuts the face, and limits the growth by assumption. A lack of deposition by the precursor alone, or a window's upper end, is therefore no sign that it's stable. In the other limit, if its carbon can also become graphite with no barrier, which may be too easy, the precursor alone first goes on depositing at 450 °C in rev-vdW-DF2. Only bare C atoms and chains become graphite, so any other fragments can jam the face, and delay that by over 100 K. Near or below the simulated amounts of SiCl*, DFT's layers rebuild the face or react, so their saturation is unsure, and a real face may go on reacting."}, {"member": "SiH3N(CH3)2", "note": "None up to 923 K in rev-vdW-DF2, r²SCAN+rVV10, optB88-vdW and RPBE. As the precursor lands, a ligand already lets go of much of its hold on the metal, so its binding includes that, and its first barriers aren't those of the whole molecule. Whether a search finds such a form is partly chance, and can make similar precursors' binding differ by over 2 eV. The precursor's carbon has no sink in the model's main runs, so any that stays shuts the face, and limits the growth by assumption. A lack of deposition by the precursor alone, or a window's upper end, is therefore no sign that it's stable. In the other limit, if its carbon can also become graphite with no barrier, which may be too easy, the precursor alone first goes on depositing at 450 °C in rev-vdW-DF2. Only bare C atoms and chains become graphite, so any other fragments can jam the face, and delay that by over 100 K."}, {"member": "SiH4", "note": "None up to 923 K in rev-vdW-DF2, r²SCAN+rVV10, optB88-vdW and RPBE. As the precursor lands, a ligand already lets go of much of its hold on the metal, so its binding includes that, and its first barriers aren't those of the whole molecule. Whether a search finds such a form is partly chance, and can make similar precursors' binding differ by over 2 eV. The precursor's carbon has no sink in the model's main runs, so any that stays shuts the face, and limits the growth by assumption. A lack of deposition by the precursor alone, or a window's upper end, is therefore no sign that it's stable. In the other limit, if its carbon can also become graphite with no barrier, which may be too easy, the precursor alone first goes on depositing at 450 °C in rev-vdW-DF2. Only bare C atoms and chains become graphite, so any other fragments can jam the face, and delay that by over 100 K."}, {"member": "SiH4 and then H2", "note": "With shared crowding, 823 K. The cycles already deposit from 623 K in rev-vdW-DF2 (solid SiC), 673 K in r²SCAN+rVV10 (solid SiC), 623 K in optB88-vdW (solid C) and 623 K in RPBE (solid SiC), and only the favouring of that solid keeps this from counting. How much of it would form wasn't calculated. As the precursor lands, a ligand already lets go of much of its hold on the metal, so its binding includes that, and its first barriers aren't those of the whole molecule. Whether a search finds such a form is partly chance, and can make similar precursors' binding differ by over 2 eV. The precursor's carbon has no sink in the model's main runs, so any that stays shuts the face, and limits the growth by assumption. A lack of deposition by the precursor alone, or a window's upper end, is therefore no sign that it's stable. In the other limit, if its carbon can also become graphite with no barrier, which may be too easy, the precursor alone first goes on depositing at 450 °C in rev-vdW-DF2. Only bare C atoms and chains become graphite, so any other fragments can jam the face, and delay that by over 100 K. At 325 °C in rev-vdW-DF2; 300 to 350 °C in optB88-vdW the cycles don't settle, but swing, and their mean is given. Such swings need the model's uniform layer, and may not be real.", "rev-vdW-DF2": 798.0, "r²SCAN+rVV10": 798.0, "optB88-vdW": 798.0, "RPBE": 673.0}, {"member": "SiHCl3 and then H2", "note": "None up to 923 K in rev-vdW-DF2, r²SCAN+rVV10, optB88-vdW and RPBE. As the precursor lands, a ligand already lets go of much of its hold on the metal, so its binding includes that, and its first barriers aren't those of the whole molecule. Whether a search finds such a form is partly chance, and can make similar precursors' binding differ by over 2 eV. The precursor's carbon has no sink in the model's main runs, so any that stays shuts the face, and limits the growth by assumption. A lack of deposition by the precursor alone, or a window's upper end, is therefore no sign that it's stable. In the other limit, if its carbon can also become graphite with no barrier, which may be too easy, the precursor alone first goes on depositing at 450 °C in rev-vdW-DF2. Only bare C atoms and chains become graphite, so any other fragments can jam the face, and delay that by over 100 K. At 325 °C in r²SCAN+rVV10; 200 °C in optB88-vdW the cycles don't settle, but swing, and their mean is given. Such swings need the model's uniform layer, and may not be real. Up to 400 °C the film is etched as CoCl2 in only some functionals (400 °C in r²SCAN+rVV10), so that may be their error."}]}, {"quantity": "the width of the film's window of self-limited growth up to 400 °C, in K (25 for each temperature in it)", "methods_and_checks": ["Our own mean-field simulations of thermal ALD on one face of the film, every 25 °C from 50 to 650 °C, with rate constants from plane-wave DFT: rev-vdW-DF2's structures and vibrations, and each functional's single points. Doses are 10 Pa of the precursor for 2 s and 100 Pa of each co-reactant for 10 s. optB88-vdW is close kin to rev-vdW-DF2, and RPBE has no dispersion, which can give a molecule a false barrier to landing. The model has only the film's own surface and buries free carbon only where a quantity says so, so it can miss the decomposition that ends a real window. It assumes that by-products never return, so that an uphill cycle can run, that a dose of Si or B limits itself, and that just one layer of a compound film can react in a cycle, and mixes freely. It also assumes that H and a co-reactant's own species don't crowd the precursor's, though in DFT's layers they do. Many windows rest on that, so a note gives rev-vdW-DF2's value with shared crowding where it differs. Each cycle has its own list of steps, whose choice can change a carbon-bearing precursor's growth hundreds of times, and decide whether there is any. A full layer can jam, since a step's products need their whole size in it, which can give a false lack of growth. Growth can be very sensitive to those sizes: making one residue 7% smaller cut one cycle's a hundredfold, and giving fragments that differ only in H their own sizes, in place of one, moved some onsets by over 200 K, in several functionals alike. Growth counts as the film's where it's near its composition, the precursor doesn't go on depositing with its residues, and no one foreign solid stays favoured, with over one atom a nm² of its foreign elements on the face, through all the doses (in unlimited growth, the precursor's) of the last cycle, or of most of the last ones where they swing. One usually is after some dose, so a real film may be impure. Growth doesn't count as self-limited where a longer dose of the precursor, or of a co-reactant with Al or Zn, was found to raise the deposit steeply, to several layers. All four functionals put every checked deposition from a halide, a carbonyl or RuO4 too far uphill, by about half of its enthalpy's mean size, so a lack of growth, or etching, may be false even where they agree. This model missed our pass mark against published processes (70% of each outcome right, and temperatures within 50 K, better than guessing their median and 75% in order). So did an earlier version, whose cases guided its changes. It ran at its own doses, on flat faces, and is fitted to no case, but wasn't built blind to any. Growth counted, self-limited or not, at any temperature that the paper tried, unless one foreign solid stayed favoured. The figures are rev-vdW-DF2's. Its new cases are too few for a pass. Of 6 processes that grew the metal, it grew it in 3, but all of those are just old cases with one more dose. In 6 that grew an oxide or a nitride, it grew no metal, but nothing else either. For 7 precursors, its temperatures of decomposition were a mean 219 K from the published ones (42% of the absolute temperature; +162 K with its sign), or 120 K (23%; +40 K) if their carbon can become graphite, against 85 K for guessing their median. Many of the published ones are only upper bounds, and one is disputed. On the old cases, which are no test of the changes, it grew the metal in 19 of the 24 that did (RPBE in 4, and rev-vdW-DF2 in 2 if every adsorbate crowds every other), and wrongly in 3 of the 11 that didn't. It was off by 78 K (16%; +58 K) in 18 lowest reported temperatures of growth, against 47 K for guessing, and by 267 K (50%; +255 K) in 8 of decomposition, or 126 K (24%; +37 K) with graphite, against 86 K. Temperatures outside 50 to 650 °C count as those ends, and without graphite 9 of the 15 precursors didn't decompose below 650 °C. Most of the processes that grew the metal burn the ligands of Ru, Rh or Ir, and none confirms the model's growth from a chloride, or of a silicide or an aluminide. The model also missed our pass mark on published processes for Co, Cu, Ni, Pt, W and four nitrides, with no silicide or aluminide among them. They were listed beforehand, but the model was then changed after runs on closely related cycles, and a few weren't calculated. In rev-vdW-DF2 it grew the metal in 13 of 15 that did (7 if every adsorbate crowds every other, and 4 in RPBE), though two of those were only a Cu precursor's own decomposition. The count stayed at 13 until more of nitrogen's steps were added, which made it 14, but that came after these results had been seen, so the gain is no test. It grew the metal in just 2 of 12 more that had been set aside as poorer tests. It grew a conducting nitride in 2 of 10 that did, and only from 450 °C. Of 28 that gave an oxide, another nitride or nothing, it wrongly grew the conductor in 11 (4 with that crowding), and nothing in 14. With O₂ or O₃ as the only co-reactant, all 12 processes of Co, Cu, Ni and W really gave oxides, but it gave the metal in 7. It was off by a mean 122 K (23% of the absolute temperature; +89 K with its sign) in 11 lowest reported temperatures of growth, most of all on the nitrides, against 79 K for guessing their median. In 11 temperatures of decomposition, many only bounds and none on Cu or Ni, it was off by 264 K (51%; +264 K), or 135 K (26%; +84 K) with graphite, against 66 K. Those figures count as 650 °C the 2 that didn't grow below that, and the 7 that didn't decompose (1 with graphite)."], "members": [{"member": "Si2Cl6 and then H2", "note": "As the precursor lands, a ligand already lets go of much of its hold on the metal, so its binding includes that, and its first barriers aren't those of the whole molecule. Whether a search finds such a form is partly chance, and can make similar precursors' binding differ by over 2 eV. The precursor's carbon has no sink in the model's main runs, so any that stays shuts the face, and limits the growth by assumption. A lack of deposition by the precursor alone, or a window's upper end, is therefore no sign that it's stable. In the other limit, if its carbon can also become graphite with no barrier, which may be too easy, the precursor alone first goes on depositing at 450 °C in rev-vdW-DF2. Only bare C atoms and chains become graphite, so any other fragments can jam the face, and delay that by over 100 K. At 250 °C in RPBE, where no growth is given, Co starts to deposit within 200 more cycles, though perhaps not as the pure film. A functional was run so long at one temperature at most, so growth may start late at others too.", "rev-vdW-DF2": 0.0, "r²SCAN+rVV10": 0.0, "optB88-vdW": 0.0, "RPBE": 0.0}, {"member": "Si2H6", "note": "As the precursor lands, a ligand already lets go of much of its hold on the metal, so its binding includes that, and its first barriers aren't those of the whole molecule. Whether a search finds such a form is partly chance, and can make similar precursors' binding differ by over 2 eV. The precursor's carbon has no sink in the model's main runs, so any that stays shuts the face, and limits the growth by assumption. A lack of deposition by the precursor alone, or a window's upper end, is therefore no sign that it's stable. In the other limit, if its carbon can also become graphite with no barrier, which may be too easy, the precursor alone first goes on depositing at 450 °C in rev-vdW-DF2. Only bare C atoms and chains become graphite, so any other fragments can jam the face, and delay that by over 100 K.", "rev-vdW-DF2": 0.0, "r²SCAN+rVV10": 0.0, "optB88-vdW": 0.0, "RPBE": 0.0}, {"member": "Si3H8", "note": "As the precursor lands, a ligand already lets go of much of its hold on the metal, so its binding includes that, and its first barriers aren't those of the whole molecule. Whether a search finds such a form is partly chance, and can make similar precursors' binding differ by over 2 eV. The precursor's carbon has no sink in the model's main runs, so any that stays shuts the face, and limits the growth by assumption. A lack of deposition by the precursor alone, or a window's upper end, is therefore no sign that it's stable. In the other limit, if its carbon can also become graphite with no barrier, which may be too easy, the precursor alone first goes on depositing at 450 °C in rev-vdW-DF2. Only bare C atoms and chains become graphite, so any other fragments can jam the face, and delay that by over 100 K.", "rev-vdW-DF2": 0.0, "r²SCAN+rVV10": 0.0, "optB88-vdW": 0.0, "RPBE": 0.0}, {"member": "SiCl4 and then H2", "note": "As the precursor lands, a ligand already lets go of much of its hold on the metal, so its binding includes that, and its first barriers aren't those of the whole molecule. Whether a search finds such a form is partly chance, and can make similar precursors' binding differ by over 2 eV. The precursor's carbon has no sink in the model's main runs, so any that stays shuts the face, and limits the growth by assumption. A lack of deposition by the precursor alone, or a window's upper end, is therefore no sign that it's stable. In the other limit, if its carbon can also become graphite with no barrier, which may be too easy, the precursor alone first goes on depositing at 450 °C in rev-vdW-DF2. Only bare C atoms and chains become graphite, so any other fragments can jam the face, and delay that by over 100 K. At 250 °C in RPBE, where no growth is given, Co starts to deposit within 200 more cycles, though perhaps not as the pure film. A functional was run so long at one temperature at most, so growth may start late at others too.", "rev-vdW-DF2": 0.0, "r²SCAN+rVV10": 0.0, "optB88-vdW": 0.0, "RPBE": 0.0}, {"member": "SiH2Cl2", "note": "As the precursor lands, a ligand already lets go of much of its hold on the metal, so its binding includes that, and its first barriers aren't those of the whole molecule. Whether a search finds such a form is partly chance, and can make similar precursors' binding differ by over 2 eV. The precursor's carbon has no sink in the model's main runs, so any that stays shuts the face, and limits the growth by assumption. A lack of deposition by the precursor alone, or a window's upper end, is therefore no sign that it's stable. In the other limit, if its carbon can also become graphite with no barrier, which may be too easy, the precursor alone first goes on depositing at 450 °C in rev-vdW-DF2. Only bare C atoms and chains become graphite, so any other fragments can jam the face, and delay that by over 100 K. At 350 to 400 °C in rev-vdW-DF2; 400 and 625 °C in optB88-vdW the cycles don't settle, but swing, and their mean is given. Such swings need the model's uniform layer, and may not be real. Near or below the simulated amounts of SiCl*, DFT's layers rebuild the face or react, so their saturation is unsure, and a real face may go on reacting.", "rev-vdW-DF2": 0.0, "r²SCAN+rVV10": 0.0, "optB88-vdW": 0.0, "RPBE": 0.0}, {"member": "SiH2I2", "note": "As the precursor lands, a ligand already lets go of much of its hold on the metal, so its binding includes that, and its first barriers aren't those of the whole molecule. Whether a search finds such a form is partly chance, and can make similar precursors' binding differ by over 2 eV. The precursor's carbon has no sink in the model's main runs, so any that stays shuts the face, and limits the growth by assumption. A lack of deposition by the precursor alone, or a window's upper end, is therefore no sign that it's stable. In the other limit, if its carbon can also become graphite with no barrier, which may be too easy, the precursor alone first goes on depositing at 450 °C in rev-vdW-DF2. Only bare C atoms and chains become graphite, so any other fragments can jam the face, and delay that by over 100 K.", "rev-vdW-DF2": 0.0, "r²SCAN+rVV10": 0.0, "optB88-vdW": 0.0, "RPBE": 0.0}, {"member": "SiH3CH3", "note": "As the precursor lands, a ligand already lets go of much of its hold on the metal, so its binding includes that, and its first barriers aren't those of the whole molecule. Whether a search finds such a form is partly chance, and can make similar precursors' binding differ by over 2 eV. The precursor's carbon has no sink in the model's main runs, so any that stays shuts the face, and limits the growth by assumption. A lack of deposition by the precursor alone, or a window's upper end, is therefore no sign that it's stable. In the other limit, if its carbon can also become graphite with no barrier, which may be too easy, the precursor alone first goes on depositing at 450 °C in rev-vdW-DF2. Only bare C atoms and chains become graphite, so any other fragments can jam the face, and delay that by over 100 K.", "rev-vdW-DF2": 0.0, "r²SCAN+rVV10": 0.0, "optB88-vdW": 0.0, "RPBE": 0.0}, {"member": "SiH3Cl", "note": "As the precursor lands, a ligand already lets go of much of its hold on the metal, so its binding includes that, and its first barriers aren't those of the whole molecule. Whether a search finds such a form is partly chance, and can make similar precursors' binding differ by over 2 eV. The precursor's carbon has no sink in the model's main runs, so any that stays shuts the face, and limits the growth by assumption. A lack of deposition by the precursor alone, or a window's upper end, is therefore no sign that it's stable. In the other limit, if its carbon can also become graphite with no barrier, which may be too easy, the precursor alone first goes on depositing at 450 °C in rev-vdW-DF2. Only bare C atoms and chains become graphite, so any other fragments can jam the face, and delay that by over 100 K. Near or below the simulated amounts of SiCl*, DFT's layers rebuild the face or react, so their saturation is unsure, and a real face may go on reacting.", "rev-vdW-DF2": 0.0, "r²SCAN+rVV10": 0.0, "optB88-vdW": 0.0, "RPBE": 0.0}, {"member": "SiH3N(CH3)2", "note": "As the precursor lands, a ligand already lets go of much of its hold on the metal, so its binding includes that, and its first barriers aren't those of the whole molecule. Whether a search finds such a form is partly chance, and can make similar precursors' binding differ by over 2 eV. The precursor's carbon has no sink in the model's main runs, so any that stays shuts the face, and limits the growth by assumption. A lack of deposition by the precursor alone, or a window's upper end, is therefore no sign that it's stable. In the other limit, if its carbon can also become graphite with no barrier, which may be too easy, the precursor alone first goes on depositing at 450 °C in rev-vdW-DF2. Only bare C atoms and chains become graphite, so any other fragments can jam the face, and delay that by over 100 K.", "rev-vdW-DF2": 0.0, "r²SCAN+rVV10": 0.0, "optB88-vdW": 0.0, "RPBE": 0.0}, {"member": "SiH4", "note": "As the precursor lands, a ligand already lets go of much of its hold on the metal, so its binding includes that, and its first barriers aren't those of the whole molecule. Whether a search finds such a form is partly chance, and can make similar precursors' binding differ by over 2 eV. The precursor's carbon has no sink in the model's main runs, so any that stays shuts the face, and limits the growth by assumption. A lack of deposition by the precursor alone, or a window's upper end, is therefore no sign that it's stable. In the other limit, if its carbon can also become graphite with no barrier, which may be too easy, the precursor alone first goes on depositing at 450 °C in rev-vdW-DF2. Only bare C atoms and chains become graphite, so any other fragments can jam the face, and delay that by over 100 K.", "rev-vdW-DF2": 0.0, "r²SCAN+rVV10": 0.0, "optB88-vdW": 0.0, "RPBE": 0.0}, {"member": "SiH4 and then H2", "note": "As the precursor lands, a ligand already lets go of much of its hold on the metal, so its binding includes that, and its first barriers aren't those of the whole molecule. Whether a search finds such a form is partly chance, and can make similar precursors' binding differ by over 2 eV. The precursor's carbon has no sink in the model's main runs, so any that stays shuts the face, and limits the growth by assumption. A lack of deposition by the precursor alone, or a window's upper end, is therefore no sign that it's stable. In the other limit, if its carbon can also become graphite with no barrier, which may be too easy, the precursor alone first goes on depositing at 450 °C in rev-vdW-DF2. Only bare C atoms and chains become graphite, so any other fragments can jam the face, and delay that by over 100 K. At 325 °C in rev-vdW-DF2; 300 to 350 °C in optB88-vdW the cycles don't settle, but swing, and their mean is given. Such swings need the model's uniform layer, and may not be real.", "rev-vdW-DF2": 0.0, "r²SCAN+rVV10": 0.0, "optB88-vdW": 0.0, "RPBE": 25.0}, {"member": "SiHCl3 and then H2", "note": "As the precursor lands, a ligand already lets go of much of its hold on the metal, so its binding includes that, and its first barriers aren't those of the whole molecule. Whether a search finds such a form is partly chance, and can make similar precursors' binding differ by over 2 eV. The precursor's carbon has no sink in the model's main runs, so any that stays shuts the face, and limits the growth by assumption. A lack of deposition by the precursor alone, or a window's upper end, is therefore no sign that it's stable. In the other limit, if its carbon can also become graphite with no barrier, which may be too easy, the precursor alone first goes on depositing at 450 °C in rev-vdW-DF2. Only bare C atoms and chains become graphite, so any other fragments can jam the face, and delay that by over 100 K. At 325 °C in r²SCAN+rVV10; 200 °C in optB88-vdW the cycles don't settle, but swing, and their mean is given. Such swings need the model's uniform layer, and may not be real. Up to 400 °C the film is etched as CoCl2 in only some functionals (400 °C in r²SCAN+rVV10), so that may be their error.", "rev-vdW-DF2": 0.0, "r²SCAN+rVV10": 0.0, "optB88-vdW": 0.0, "RPBE": 0.0}], "agreement": {"margin": 25.0, "all methods but RPBE": {"on_each_member's_sign": {"agree": 0, "disagree": 0, "too_close_to_tell": 12}, "on_each_pair's_order": {"agree": 0, "disagree": 0, "too_close_to_tell": 66}}, "all methods": {"on_each_member's_sign": {"agree": 0, "disagree": 0, "too_close_to_tell": 12}, "on_each_pair's_order": {"agree": 0, "disagree": 0, "too_close_to_tell": 66}}, "r²SCAN+rVV10 against rev-vdW-DF2": {"on_each_member's_sign": {"agree": 0, "disagree": 0, "too_close_to_tell": 12}, "on_each_pair's_order": {"agree": 0, "disagree": 0, "too_close_to_tell": 66}, "mean_difference": 0.0, "mean_absolute_difference_as_percent_of_the_mean_size": null, "mean_absolute_difference_in_changes_between_members_as_percent_of_their_mean_size": null}, "optB88-vdW against rev-vdW-DF2": {"on_each_member's_sign": {"agree": 0, "disagree": 0, "too_close_to_tell": 12}, "on_each_pair's_order": {"agree": 0, "disagree": 0, "too_close_to_tell": 66}, "mean_difference": 0.0, "mean_absolute_difference_as_percent_of_the_mean_size": null, "mean_absolute_difference_in_changes_between_members_as_percent_of_their_mean_size": null}, "RPBE against rev-vdW-DF2": {"on_each_member's_sign": {"agree": 0, "disagree": 0, "too_close_to_tell": 12}, "on_each_pair's_order": {"agree": 0, "disagree": 0, "too_close_to_tell": 66}, "mean_difference": 2.08, "mean_absolute_difference_as_percent_of_the_mean_size": null, "mean_absolute_difference_in_changes_between_members_as_percent_of_their_mean_size": null}}}]}